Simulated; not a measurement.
{"formula": "Ra2NpS4", "space_group": "Pbam", "property": "orbital make-up of the electronic states", "method": {"name": "r²SCAN+rVV10, with Löwdin's projections of the states", "program": "our DFT code", "known_error": "In our tests on 61 crystals, our DFT code and VASP agreed within 0.05 eV on a centre and 1 point on a share nine times in ten, but another choice of orbitals often changes a share by 10 to 60% of itself, and typically moves a centre by 0.1 eV, or by 0.3 for an early metal's d and 0.7 for a metal's p."}, "notes": ["Our DFT code projects the states on free atoms' orbitals, made orthogonal by Löwdin's method, and our own script averages over energy, so counts and shares are approximate.", "A shell's centre is the mean energy of the middle 80% of its filled states, over all its element's atoms, and its marks are the means around their 10% and 90% points. Its count includes its share of the bonds, so a formally empty shell has one too.", "Energies are from the valence-band top, and states are counted down to −12 eV, or −17 for Np 6d and S 3p. A shell may have gaps between its marks, so its centre is a mean and needn't be a level. Weight in a distant band can pull a mark far out, and the centre too.", "In reality the 5f states of Np are much changed by spin–orbit coupling and by correlation, which are left out, so their figures are only a rough guide.", "The shares of the highest filled and the lowest empty state are means over any states that are degenerate with them. Those within 0.3 eV can differ, since a flatter band nearby can outweigh that state.", "The rest of the states lies in shells that aren't named, such as most elements' outer s, or in no orbital, as between the atoms. Most metals' empty p shells aren't projected on, so their neighbours' counts and shares take in part of that weight.", "The empty d shell of Ra is projected on for the shares, and not for the counts.", "The d shells of Ra and Np are wide enough to take in part of the neighbours' states, so their weight in the filled states can be too high.", "The remaining notes are on the crystal's structure and ground state.", "Nearly all the compounds of Ra from which the hull is built are copies of like elements' compounds, so a missing competing phase is likelier than usual.", "A partly filled 5f shell has several states in r²SCAN, and a calculation can end in one that is up to 0.1 eV per atom above the lowest, with another gap and another ranking of the magnetic orders.", "The ground state's moments on neptunium are the spins alone, without the orbital moments that spin–orbit coupling brings. The real moments on neptunium, and their order, may be quite different, or they may vanish.", "r²SCAN puts the filled 5f levels of neptunium too high and the empty ones too low, so the real gap may be much wider than r²SCAN's.", "r²SCAN+rVV10 can choose the wrong magnetic order, or give one to a crystal that really has none."], "caution": "The crystal's structure or ground state is in some doubt; see the notes after the results.", "values": {"filled_shells": {"Np 6d": {"electrons_per_atom": 2.3, "centre_eV": null, "lower_mark_eV": null, "upper_mark_eV": -1.7}, "Np 5f": {"electrons_per_atom": 3.9, "centre_eV": -0.8, "lower_mark_eV": -1.8, "upper_mark_eV": -0.1}, "S 3p": {"electrons_per_atom": 5.0, "centre_eV": -1.85, "lower_mark_eV": -2.9, "upper_mark_eV": -1.0}}, "shares_within_0.3_eV_of_the_valence_band_top_percent": {"Np 5f": 63, "S 3p": 32, "Ra 6d": 3, "the rest": 3}, "shares_within_0.3_eV_of_the_conduction_band_bottom_percent": {"Np 5f": 85, "S 3p": 9, "Ra 6d": 3, "Np 6d": 2, "the rest": 2}, "shares_of_the_highest_filled_state_percent": {"Np 5f": 60, "S 3p": 34, "Ra 6d": 3, "the rest": 2}, "shares_of_the_lowest_empty_state_percent": {"Np 5f": 80, "S 3p": 13, "Ra 6d": 4, "the rest": 3}, "other_spins_edge_below_the_valence_band_top_eV": 0.78, "other_spins_edge_above_the_conduction_band_bottom_eV": 0.92, "top_and_bottom_have_opposite_spins": false}, "structure": {"cell": {"a": 7.937, "b": 12.588, "c": 4.334}, "sites": [["Ra", "4g", 0.0745, 0.3216, 0], ["Np", "2b", 0, 0, 0.5], ["S", "4g", 0.2089, 0.0503, 0], ["S", "4h", 0.135, 0.8084, 0.5]], "relaxed_in": "r²SCAN+rVV10", "starting_structure": "a guess, made by putting other elements into a known structure and scaling its cell"}, "ground_state": {"method": "r²SCAN+rVV10", "program": "our DFT code", "energy_above_hull_meV_per_atom": 48, "magnetic_order": "ferromagnetic", "kind_of_order_is_decided_in_this_method": false}, "notes_on_the_results": {"notes": ["Part of Np 6d lies far down, among the s bands, which pull its lower mark down to −12.0 eV, and can pull its centre too, which comes out at −4.00 eV, so neither is given as a value.", "The remaining notes are on the crystal's structure and ground state.", "The magnetic order is undecided, since the lowest states are too close to rank with confidence.", "The gap depends on the order: in r²SCAN+rVV10 and on the same k-points, another state, with opposed spins and no net moment, has a gap that is 0.10 eV wider."]}, "run_times": {"this_property": ["Our DFT code, r²SCAN+rVV10 single point with density of states, 2 runs (14 atoms, 72 k-points, 455-point k-mesh for the density of states, spin-polarised): 1.9 to 2.4 min each on 16 vCPUs (Intel Xeon).", "Of these, the runs added for the analysis of the shells (methods run: r²SCAN+rVV10) used 38 vCPU-minutes.", "Of these, the runs added for the analysis of the band edges (methods run: r²SCAN+rVV10) used 31 vCPU-minutes.", "A calculation may also rest on runs that weren't added for it."]}}